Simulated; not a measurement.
{"material": "C2/c Y₂GeO₅(10-1) on Pmn2₁ Ag₃PS₄(100)", "family": "junctions of semiconductors and insulators", "design": {"substrate": "Ag3PS4", "film": "Y2GeO5", "fit": 1}, "method": "One abrupt interface between two stoichiometric slabs in vacuum, at 0 K, with the film strained to the substrate. Indices are on the axes of each space group's standard setting. Each crystal was relaxed beforehand in r²SCAN+rVV10 in VASP. The learned potential PET-MAD ranked its faces and endings, and with D3 chose the arrangement, and but for magnetic metals and some other magnets set the film's thinning and inner displacements and each slab's far face, which DFT holds as they are. r²SCAN+rVV10 in our DFT code (PAW, 480 eV, dipole correction) relaxed up to 6 Å on each side of the interface, and the same atoms of each slab alone, for up to three pairs of endings. The values are those of the pair with the highest work of separation less the cost of its two cuts, which is the potential's less what the bare slabs gain in DFT. Band edges are those of the unstrained bulk crystals in HSE06, plus any spin–orbit shift from r²SCAN in VASP, lined up by the atoms' potentials in each slab's middle, and followed to the interface along any field there.", "check_against_measurements": {"summary": "The valence offsets were compared with published measurements on 103 pairs, whatever face was measured, and the conduction offsets on 40, many of them derived from measured gaps. They were 0.91 and 0.93 eV off (root mean square). Half of the valence offsets were within 0.38 eV, but 19 missed by over 1 eV, and the worst by 3.9 eV. Sorted afterwards, those with a face that is said to be made neutral by a partly filled plane, or with a warning of a field, did no better than predicting no change, and those with a gap of over 6 eV were about 1.2 eV off. The work and the dipole are unchecked. About a fifth of the library was added after this comparison: most of its magnets, ordered alloys and semimetals, every crystal of over 24 atoms, and those with Pr, Nd or a noble gas.", "properties": {"valence offset": {"bar": "missed, with a mean error in a change of 0.92 eV, against a bar of 0.35 and 1.76 for predicting no change", "least_change_taken_as_resolved": "0.95 eV"}, "conduction offset": {"bar": "missed, with a mean error in a change of 0.70 eV, against a bar of 0.35 and 1.42 for predicting no change", "least_change_taken_as_resolved": "0.95 eV"}}}, "known_limit": "Our DFT code often warns that a k-mesh, which is shifted off Γ, lacks the crystal's symmetry. For 107 bulk crystals with that warning, the HSE06 gaps were within 0.1 eV of VASP's. Its effect on the slabs is untested.", "warnings": ["Only those faces of Y₂GeO₅ that have small cells were tried, so it may have one of lower energy.", "Nothing tests how far the two crystals would react in time, or whether this interface could be grown. Other faces, endings or oxygen contents can give very different values."], "substrate": {"formula": "Ag3PS4", "space_group": "Pmn2_1", "lattice_lengths_A": [7.557, 6.855, 6.489], "face": "(100)", "cells_in_the_ending": 1, "outer_planes_before_relaxing": "AgS, AgPS₂ at 1.7 Å", "on_the_relaxed_bare_face": "each element's outermost atom lies at a depth of 0.0 Å for S, 0.6 Å for Ag and 1.6 Å for P", "hse06_gap_eV": 2.3, "r2scan_rvv10_gap_without_spin_orbit_coupling_eV": 1.55, "spin_orbit_coupling_included": true, "bare_ionisation_energy_eV": 6.06, "bare_electron_affinity_eV": 3.76}, "film": {"formula": "Y2GeO5", "space_group": "C2/c", "lattice_lengths_A": [14.874, 6.804, 10.409], "face": "(10-1)", "cells_in_the_ending": 1, "outer_planes_before_relaxing": "O₂, Y₂O₂ at 0.4 Å, Ge₂O₂ at 1.0 Å, Y₂O₂ at 1.9 Å", "on_the_relaxed_bare_face": "each element's outermost atom lies at a depth of 0.0 Å for O, 0.7 Å for Y and 0.9 Å for Ge", "note": "The lattice lengths are the unstrained crystal's, and the bare levels the strained film's.", "hse06_gap_eV": 5.86, "r2scan_rvv10_gap_without_spin_orbit_coupling_eV": 4.73, "spin_orbit_coupling_included": true, "bare_ionisation_energy_eV": 8.1, "bare_electron_affinity_eV": 2.24}, "fit": "1 cell of Y₂GeO₅(10-1) on 2 of Ag₃PS₄(100), with [010] along [010], in 89.0 Å² and 224 atoms; the film is strained by +0.8% and +0.8% in the plane and −0.4% along its normal", "values": {"valence_offset_eV": -2.15, "conduction_offset_eV": 1.42, "work_of_separation_J_per_m2": 0.53, "shortest_distance_across_A": 2.17, "interface_dipole_eV": -0.1, "alignment": "straddling (type I), with the lower conduction edge in Ag₃PS₄ and the higher valence edge in Ag₃PS₄"}, "standard_errors": {}, "definitions": {"valence_offset_eV": "The film's valence edge less the substrate's.", "conduction_offset_eV": "The film's conduction edge less the substrate's.", "work_of_separation_J_per_m2": "The energy to part the interface into two relaxed slabs, with the film still strained.", "shortest_distance_across_A": "The shortest distance between an atom of the substrate and one of the film.", "interface_dipole_eV": "How far joining raises the film's levels against the substrate's, from where a common vacuum level puts them."}, "search": ["the learned potential PET-MAD, with D3's dispersion, relaxed 32 placings, and has a work of separation of 0.56 J/m² for this one", "Ag₃PS₄ ends, before relaxing and in one cell of its face, in AgS, AgPS₂ at 1.7 Å", "Y₂GeO₅ ends, before relaxing and in one cell of its face, in O₂, Y₂O₂ at 0.4 Å, Ge₂O₂ at 1.0 Å, Y₂O₂ at 1.9 Å"], "other_endings": [], "bonding": "shortest distance across 2.17 Å (O–Ag, the film's atom first); contacts within 1.17 times their covalent radii and 0.7 Å of both atoms' shortest: O–Ag 2.2 per nm² at 2.17–2.21 Å, Y–S 3.4 per nm² at 2.95–3.34 Å", "structure": {"cell_A": [[0.0, 6.855, 0.0], [-12.977, 0.0, 0.0], [0.0, 0.0, 57.6]], "symbols": "Ag S Ag P S S S Ag Ag S Ag P S S S Ag Ag S Ag P S S S Ag Ag S Ag P S S S Ag Ag S Ag P S S S Ag Ag S Ag P S S S Ag Ag S Ag P S S S Ag Ag S Ag P S S S Ag Ag S Ag P S S S Ag Ag S Ag P S S S Ag Ag S Ag P S S S Ag Ag S Ag P S S S Ag O O O O Y Y O O Ge Ge Y Y O O O O O O O O Y Y Ge Ge O O Y Y O O O O O O O O Y Y O O Ge Ge Y Y O O O O O O O O Y Y Ge Ge O O Y Y O O O O O O O O Y Y O O Ge Ge Y Y O O O O O O O O Y Y Ge Ge O O Y Y O O O O O O O O Y Y O O Ge Ge Y Y O O O O O O O O Y Y Ge Ge O O Y Y O O O O", "substrate_atoms": 96, "positions_from_the_learned_potential_A": [[-3.85, 2.48, 7.7], [-4.18, 4.72, 7.08], [-0.2, 0.55, 9.38], [-3.25, 5.5, 8.71], [-4.1, 0.54, 8.96], [-1.23, 5.43, 8.42], [-3.8, 4.56, 10.49], [-2.94, 2.12, 10.55], [-6.35, 4.88, 10.66], [-0.5, 2.41, 10.97], [-3.27, 5.85, 12.63], [-6.32, 1.34, 12.63], [-0.7, 6.33, 12.63], [-4.28, 1.32, 12.63], [-0.47, 2.36, 14.3], [-6.15, 4.81, 14.31], [-2.91, 2.04, 14.72], [-3.71, 4.49, 14.73], [-0.02, 1.0, 16.4], [-3.08, 5.52, 16.4], [-3.94, 0.52, 16.4], [-1.04, 5.53, 16.4], [-3.71, 4.49, 18.08], [-2.91, 2.04, 18.09], [-6.15, 4.81, 18.5], [-0.47, 2.36, 18.51], [-3.27, 5.85, 20.18], [-6.32, 1.34, 20.18], [-0.7, 6.33, 20.18], [-4.28, 1.32, 20.18], [-0.47, 2.36, 21.86], [-6.15, 4.81, 21.87], [-2.91, 2.04, 22.27], [-3.71, 4.49, 22.29], [-12.83, 0.67, 23.66], [-3.06, 5.47, 23.98], [-3.81, 0.54, 24.05], [-1.02, 5.35, 24.04], [-3.76, 4.5, 25.68], [-2.97, 2.09, 25.97], [-6.24, 4.58, 26.1], [-0.38, 2.2, 25.69], [-3.15, 6.37, 27.24], [-6.47, 1.3, 27.65], [-0.7, 6.41, 27.92], [-4.49, 1.41, 28.1], [-1.07, 2.64, 28.82], [-6.76, 4.46, 29.44], [-10.34, 2.48, 7.7], [-10.67, 4.72, 7.08], [-6.69, 0.55, 9.38], [-9.74, 5.5, 8.71], [-10.59, 0.54, 8.96], [-7.72, 5.43, 8.42], [-10.29, 4.56, 10.49], [-9.43, 2.12, 10.55], [-12.84, 4.88, 10.66], [-6.99, 2.41, 10.97], [-9.75, 5.85, 12.63], [-12.81, 1.34, 12.63], [-7.19, 6.33, 12.63], [-10.77, 1.32, 12.63], [-6.96, 2.36, 14.3], [-12.64, 4.81, 14.31], [-9.4, 2.04, 14.72], [-10.2, 4.49, 14.73], [-6.51, 1.0, 16.4], [-9.57, 5.52, 16.4], [-10.43, 0.52, 16.4], [-7.53, 5.53, 16.4], [-10.2, 4.49, 18.08], [-9.4, 2.04, 18.09], [-12.64, 4.81, 18.5], [-6.96, 2.36, 18.51], [-9.75, 5.85, 20.18], [-12.81, 1.34, 20.18], [-7.19, 6.33, 20.18], [-10.77, 1.32, 20.18], [-6.96, 2.36, 21.86], [-12.64, 4.81, 21.87], [-9.4, 2.04, 22.27], [-10.2, 4.49, 22.29], [-6.34, 0.75, 23.74], [-9.56, 5.49, 23.99], [-10.31, 0.56, 24.04], [-7.52, 5.4, 24.0], [-10.26, 4.55, 25.7], [-9.52, 2.11, 25.99], [-12.74, 4.77, 26.26], [-6.96, 2.14, 25.84], [-9.73, 6.43, 27.36], [-12.97, 1.48, 27.55], [-7.2, 6.2, 27.73], [-10.99, 1.59, 28.13], [-7.6, 2.24, 29.07], [-12.47, 4.35, 29.42], [-12.88, 3.84, 50.31], [-6.39, 3.64, 50.31], [-10.04, 4.92, 50.52], [-3.56, 2.54, 50.49], [-1.99, 3.87, 49.75], [-8.48, 3.61, 49.75], [-8.86, 1.52, 49.44], [-2.38, 5.96, 49.45], [-11.49, 4.59, 49.61], [-5.01, 2.89, 49.59], [-4.39, 6.32, 48.62], [-10.89, 1.18, 48.62], [-10.75, 3.44, 48.43], [-4.27, 4.06, 48.42], [-5.48, 1.48, 48.62], [-11.96, 6.02, 48.65], [-6.62, 5.97, 48.01], [-0.14, 1.51, 48.01], [-1.38, 4.06, 47.57], [-7.87, 3.42, 47.56], [-7.56, 1.15, 47.68], [-1.06, 6.33, 47.69], [-0.62, 2.66, 46.78], [-7.11, 4.83, 46.78], [-3.27, 6.21, 46.82], [-9.78, 1.3, 46.81], [-10.07, 3.71, 46.28], [-3.59, 3.79, 46.27], [-2.08, 2.07, 46.01], [-8.57, 5.45, 46.04], [-12.27, 3.08, 45.76], [-5.79, 4.41, 45.75], [-7.27, 1.01, 45.38], [-0.77, 6.5, 45.4], [-4.5, 1.97, 45.13], [-10.99, 5.49, 45.09], [-9.48, 0.38, 44.86], [-2.99, 0.28, 44.86], [-3.33, 4.8, 44.36], [-9.81, 2.72, 44.36], [-5.94, 1.4, 44.33], [-12.44, 6.13, 44.33], [-11.98, 2.93, 43.54], [-5.5, 4.6, 43.53], [-5.21, 0.02, 43.48], [-11.72, 0.65, 43.48], [-12.92, 4.98, 43.11], [-6.43, 2.55, 43.11], [-1.18, 2.54, 42.96], [-7.67, 4.96, 42.95], [-8.89, 0.64, 42.59], [-2.38, 0.01, 42.59], [-2.12, 4.59, 42.53], [-8.61, 2.91, 42.53], [-8.16, 6.11, 41.74], [-1.67, 1.39, 41.74], [-10.77, 2.72, 41.71], [-4.29, 4.8, 41.7], [-4.62, 0.28, 41.2], [-11.12, 0.38, 41.21], [-9.6, 5.55, 40.93], [-3.12, 2.03, 40.98], [-6.82, 6.5, 40.7], [-0.35, 0.96, 40.69], [-1.83, 4.44, 40.28], [-8.31, 3.13, 40.29], [-12.03, 5.4, 40.05], [-5.54, 2.06, 40.01], [-4.03, 3.8, 39.77], [-10.51, 3.71, 39.77], [-10.86, 1.37, 39.27], [-4.36, 6.14, 39.27], [-0.49, 4.83, 39.24], [-6.98, 2.7, 39.25], [-6.53, 6.35, 38.45], [-0.04, 1.18, 38.44], [-12.74, 3.45, 38.39], [-6.27, 4.08, 38.4], [-7.46, 1.55, 38.02], [-0.98, 5.98, 38.02], [-8.71, 5.96, 37.87], [-2.22, 1.53, 37.87], [-3.44, 4.07, 37.51], [-9.9, 3.44, 37.5], [-9.65, 1.16, 37.44], [-3.15, 6.33, 37.45], [-2.71, 2.69, 36.65], [-9.19, 4.82, 36.65], [-5.32, 6.14, 36.62], [-11.82, 1.38, 36.62], [-12.15, 3.71, 36.12], [-5.67, 3.8, 36.12], [-4.16, 2.09, 35.89], [-10.65, 5.44, 35.89], [-1.36, 3.1, 35.65], [-7.89, 4.45, 35.55], [-9.38, 1.03, 35.2], [-2.82, 6.55, 35.18], [-6.58, 1.98, 35.09], [-0.11, 5.39, 34.7], [-11.59, 0.36, 34.68], [-5.05, 0.31, 34.72], [-5.44, 4.71, 34.13], [-11.79, 2.75, 34.23], [-8.01, 1.48, 34.24], [-1.56, 6.18, 34.04], [-1.0, 3.11, 33.4], [-7.6, 4.72, 33.28], [-7.26, 0.1, 33.42], [-0.73, 0.74, 33.33], [-2.13, 5.04, 32.84], [-8.4, 2.61, 32.95], [-3.09, 2.57, 32.93], [-9.76, 4.94, 32.49], [-10.88, 0.69, 32.55], [-4.51, 0.0, 32.52], [-4.33, 4.47, 32.33], [-10.68, 2.91, 32.44], [-10.18, 6.32, 31.47], [-3.66, 1.38, 31.77], [-12.69, 2.78, 31.61], [-6.33, 5.16, 31.48], [-6.66, 0.5, 31.25], [-0.25, 0.78, 30.99], [-11.64, 6.02, 30.54], [-5.08, 2.3, 31.25], [-8.74, 0.06, 30.77], [-2.39, 0.72, 30.83]], "relaxed_positions_A": [[-3.85, 2.48, 7.7], [-4.18, 4.72, 7.08], [-0.2, 0.55, 9.38], [-3.25, 5.5, 8.71], [-4.1, 0.54, 8.96], [-1.23, 5.43, 8.42], [-3.8, 4.56, 10.49], [-2.94, 2.12, 10.55], [-6.35, 4.88, 10.66], [-0.5, 2.41, 10.97], [-3.27, 5.85, 12.63], [-6.32, 1.34, 12.63], [-0.7, 6.33, 12.63], [-4.28, 1.32, 12.63], [-0.47, 2.36, 14.3], [-6.15, 4.81, 14.31], [-2.91, 2.04, 14.72], [-3.71, 4.49, 14.73], [-0.02, 1.0, 16.4], [-3.08, 5.52, 16.4], [-3.94, 0.52, 16.4], [-1.04, 5.53, 16.4], [-3.71, 4.49, 18.08], [-2.91, 2.04, 18.09], [-6.15, 4.81, 18.5], [-0.47, 2.36, 18.51], [-3.27, 5.85, 20.18], [-6.32, 1.34, 20.18], [-0.7, 6.33, 20.18], [-4.28, 1.32, 20.18], [-0.47, 2.36, 21.86], [-6.15, 4.81, 21.87], [-2.91, 2.04, 22.27], [-3.71, 4.49, 22.29], [-12.83, 0.69, 23.68], [-3.06, 5.48, 23.98], [-3.82, 0.55, 24.05], [-1.02, 5.37, 24.04], [-3.75, 4.51, 25.68], [-2.95, 2.11, 25.93], [-6.23, 4.61, 26.09], [-0.37, 2.23, 25.68], [-3.15, 6.4, 27.24], [-6.49, 1.31, 27.66], [-0.71, 6.43, 27.91], [-4.51, 1.41, 28.12], [-1.08, 2.65, 28.83], [-6.77, 4.5, 29.42], [-10.34, 2.48, 7.7], [-10.67, 4.72, 7.08], [-6.69, 0.55, 9.38], [-9.74, 5.5, 8.71], [-10.59, 0.54, 8.96], [-7.72, 5.43, 8.42], [-10.29, 4.56, 10.49], [-9.43, 2.12, 10.55], [-12.84, 4.88, 10.66], [-6.99, 2.41, 10.97], [-9.75, 5.85, 12.63], [-12.81, 1.34, 12.63], [-7.19, 6.33, 12.63], [-10.77, 1.32, 12.63], [-6.96, 2.36, 14.3], [-12.64, 4.81, 14.31], [-9.4, 2.04, 14.72], [-10.2, 4.49, 14.73], [-6.51, 1.0, 16.4], [-9.57, 5.52, 16.4], [-10.43, 0.52, 16.4], [-7.53, 5.53, 16.4], [-10.2, 4.49, 18.08], [-9.4, 2.04, 18.09], [-12.64, 4.81, 18.5], [-6.96, 2.36, 18.51], [-9.75, 5.85, 20.18], [-12.81, 1.34, 20.18], [-7.19, 6.33, 20.18], [-10.77, 1.32, 20.18], [-6.96, 2.36, 21.86], [-12.64, 4.81, 21.87], [-9.4, 2.04, 22.27], [-10.2, 4.49, 22.29], [-6.34, 0.78, 23.77], [-9.56, 5.5, 23.98], [-10.31, 0.56, 24.04], [-7.52, 5.42, 23.99], [-10.25, 4.55, 25.69], [-9.52, 2.12, 25.97], [-12.72, 4.79, 26.26], [-6.96, 2.17, 25.85], [-9.77, 6.44, 27.37], [-12.98, 1.51, 27.55], [-7.24, 6.2, 27.7], [-10.99, 1.61, 28.13], [-7.6, 2.25, 29.09], [-12.45, 4.35, 29.42], [-12.88, 3.84, 50.31], [-6.39, 3.63, 50.3], [-10.04, 4.91, 50.51], [-3.56, 2.54, 50.48], [-1.99, 3.86, 49.75], [-8.48, 3.6, 49.75], [-8.86, 1.52, 49.44], [-2.38, 5.95, 49.45], [-11.49, 4.59, 49.61], [-5.01, 2.88, 49.59], [-4.39, 6.32, 48.62], [-10.89, 1.17, 48.62], [-10.75, 3.43, 48.43], [-4.27, 4.05, 48.42], [-5.48, 1.47, 48.62], [-11.96, 6.01, 48.65], [-6.62, 5.97, 48.0], [-0.14, 1.51, 48.0], [-1.38, 4.05, 47.56], [-7.87, 3.42, 47.56], [-7.56, 1.14, 47.68], [-1.07, 6.32, 47.69], [-0.63, 2.65, 46.77], [-7.11, 4.83, 46.78], [-3.27, 6.2, 46.82], [-9.78, 1.29, 46.81], [-10.08, 3.71, 46.28], [-3.59, 3.78, 46.27], [-2.08, 2.06, 46.0], [-8.57, 5.45, 46.04], [-12.27, 3.07, 45.75], [-5.79, 4.4, 45.74], [-7.27, 1.0, 45.38], [-0.78, 6.5, 45.4], [-4.5, 1.96, 45.13], [-10.99, 5.48, 45.09], [-9.48, 0.37, 44.86], [-2.99, 0.27, 44.85], [-3.33, 4.79, 44.35], [-9.81, 2.71, 44.36], [-5.94, 1.4, 44.32], [-12.44, 6.12, 44.33], [-11.98, 2.92, 43.53], [-5.5, 4.6, 43.53], [-5.22, 0.01, 43.47], [-11.72, 0.65, 43.48], [-12.92, 4.97, 43.1], [-6.43, 2.55, 43.1], [-1.19, 2.53, 42.96], [-7.67, 4.95, 42.95], [-8.89, 0.63, 42.59], [-2.38, 0.0, 42.58], [-2.12, 4.58, 42.52], [-8.61, 2.9, 42.53], [-8.16, 6.11, 41.73], [-1.67, 1.38, 41.73], [-10.77, 2.71, 41.7], [-4.29, 4.8, 41.7], [-4.63, 0.28, 41.2], [-11.12, 0.37, 41.2], [-9.6, 5.54, 40.92], [-3.12, 2.02, 40.97], [-6.82, 6.5, 40.7], [-0.35, 0.95, 40.69], [-1.83, 4.44, 40.27], [-8.31, 3.12, 40.29], [-12.03, 5.39, 40.05], [-5.54, 2.06, 40.0], [-4.03, 3.8, 39.77], [-10.51, 3.7, 39.77], [-10.86, 1.36, 39.27], [-4.36, 6.14, 39.27], [-0.49, 4.82, 39.24], [-6.98, 2.7, 39.24], [-6.53, 6.35, 38.45], [-0.04, 1.17, 38.44], [-12.74, 3.44, 38.39], [-6.27, 4.08, 38.39], [-7.46, 1.54, 38.02], [-0.98, 5.98, 38.02], [-8.71, 5.96, 37.87], [-2.22, 1.52, 37.87], [-3.44, 4.06, 37.5], [-9.9, 3.43, 37.5], [-9.65, 1.16, 37.44], [-3.16, 6.33, 37.45], [-2.71, 2.68, 36.65], [-9.2, 4.81, 36.65], [-5.32, 6.14, 36.62], [-11.82, 1.37, 36.62], [-12.15, 3.71, 36.12], [-5.67, 3.8, 36.12], [-4.16, 2.08, 35.89], [-10.66, 5.44, 35.89], [-1.35, 3.09, 35.65], [-7.89, 4.45, 35.55], [-9.38, 1.04, 35.2], [-2.82, 6.54, 35.18], [-6.58, 1.99, 35.07], [-0.1, 5.39, 34.7], [-11.58, 0.36, 34.68], [-5.05, 0.3, 34.71], [-5.43, 4.71, 34.13], [-11.79, 2.74, 34.23], [-8.01, 1.47, 34.23], [-1.56, 6.17, 34.04], [-1.0, 3.09, 33.4], [-7.59, 4.7, 33.27], [-7.26, 0.08, 33.42], [-0.73, 0.72, 33.33], [-2.13, 5.03, 32.84], [-8.4, 2.59, 32.95], [-3.09, 2.55, 32.94], [-9.76, 4.94, 32.51], [-10.87, 0.7, 32.55], [-4.51, -0.01, 32.52], [-4.32, 4.46, 32.33], [-10.68, 2.91, 32.45], [-10.17, 6.31, 31.49], [-3.66, 1.36, 31.77], [-12.69, 2.77, 31.62], [-6.32, 5.14, 31.49], [-6.66, 0.49, 31.26], [-0.24, 0.76, 30.99], [-11.63, 6.0, 30.56], [-5.09, 2.29, 31.27], [-8.72, 0.02, 30.78], [-2.38, 0.71, 30.83]], "largest_force_eV_per_A": 0.024}, "run_times": ["structure search with the learned potential PET-MAD and D3 (224 atoms): 856 s on 16 vCPUs (AMD EPYC).", "r²SCAN+rVV10 potentials and edges of a bulk crystal in our DFT code, 2 runs (16 to 32 atoms): 18 to 24 s each on 16 vCPUs (Intel Xeon).", "HSE06 band edges of a bulk crystal in our DFT code (16 atoms): 8 s on 16 vCPUs (AMD EPYC).", "HSE06 band edges of a bulk crystal in our DFT code (32 atoms): 8 s on 60 vCPUs (AMD EPYC).", "r²SCAN+rVV10 relaxation of a slab in our DFT code, 3 runs (96 to 224 atoms): 81 to 389 s each on 16 vCPUs (AMD EPYC).", "r²SCAN+rVV10 single point of a slab in our DFT code, 3 runs (96 to 224 atoms): 118 to 465 s each on 16 vCPUs (AMD EPYC, Intel Xeon)."]}